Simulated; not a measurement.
{"formula": "Ga2AlSb3", "space_group": "I-4m2", "property": "orbital make-up of the electronic states", "method": {"name": "r²SCAN+rVV10, with Löwdin's projections of the states", "program": "our DFT code", "known_error": "In our tests on 61 crystals, our DFT code and VASP agreed within 0.05 eV on a centre and 1 point on a share nine times in ten, but another choice of orbitals often changes a share by 10 to 60% of itself, and typically moves a centre by 0.1 eV, or by 0.3 for an early metal's d and 0.7 for a metal's p."}, "notes": ["Our DFT code projects the states on free atoms' orbitals, made orthogonal by Löwdin's method, and our own script averages over energy, so counts and shares are approximate.", "A shell's centre is the mean energy of the middle 80% of its filled states, over all its element's atoms, and its marks are the means around their 10% and 90% points. Its count includes its share of the bonds, so a formally empty shell has one too.", "Energies are from the valence-band top, and states are counted down to −17 eV. A shell may have gaps between its marks, so its centre is a mean and needn't be a level. Weight in a distant band can pull a mark far out, and the centre too.", "The shares of the highest filled and the lowest empty state are means over any states that are degenerate with them. Those within 0.3 eV can differ, since a flatter band nearby can outweigh that state.", "The rest of the states lies in shells that aren't named, such as most elements' outer s, or in no orbital, as between the atoms.", "These states are calculated without spin–orbit coupling, which would split Sb 5p.", "The remaining notes are on the crystal's structure and ground state.", "Without spin–orbit coupling, a narrow gap in r²SCAN+rVV10 of a compound of Sb, Te, Hg or Tl can be too wide as well as too narrow.", "With spin–orbit coupling a gap in r²SCAN+rVV10 is usually too narrow, so it needn't be nearer the real one than the gap without."], "values": {"filled_shells": {"Ga 4s": {"electrons_per_atom": 1.1, "centre_eV": -6.92, "lower_mark_eV": -10.7, "upper_mark_eV": -3.8}, "Ga 4p": {"electrons_per_atom": 2.0, "centre_eV": null, "lower_mark_eV": null, "upper_mark_eV": -1.2}, "Al 3p": {"electrons_per_atom": 1.9, "centre_eV": null, "lower_mark_eV": null, "upper_mark_eV": -1.3}, "Sb 5s": {"electrons_per_atom": 1.4, "centre_eV": -9.62, "lower_mark_eV": -10.9, "upper_mark_eV": -5.7}, "Sb 5p": {"electrons_per_atom": 3.4, "centre_eV": -2.87, "lower_mark_eV": -6.1, "upper_mark_eV": -1.0}}, "shares_within_0.3_eV_of_the_valence_band_top_percent": {"Sb 5p": 77, "Ga 4p": 15, "Al 3p": 5, "the rest": 2}, "shares_within_0.3_eV_of_the_conduction_band_bottom_percent": {"Ga 4s": 32, "Sb 5s": 22, "Sb 5p": 18, "Ga 4p": 13, "Al 3p": 8, "the rest": 6}, "shares_of_the_highest_filled_state_percent": {"Sb 5p": 81, "Ga 4p": 12, "Al 3p": 4, "the rest": 2}, "shares_of_the_lowest_empty_state_percent": {"Ga 4s": 48, "Sb 5s": 30, "Sb 5p": 13, "Ga 4p": 4, "the rest": 5}}, "structure": {"cell": {"a": 4.329, "c": 18.37}, "sites": [["Ga", "4e", 0, 0, 0.3328], ["Al", "2a", 0, 0, 0], ["Sb", "2c", 0, 0.5, 0.25], ["Sb", "4f", 0, 0.5, 0.584]], "relaxed_in": "r²SCAN+rVV10", "starting_structure": "a guess, made by putting other elements into another crystal's structure, and relaxing or resizing it with learned potentials"}, "ground_state": {"method": "r²SCAN+rVV10", "program": "our DFT code", "energy_above_hull_meV_per_atom": 3, "magnetic_order": "none"}, "notes_on_the_results": {"notes": ["Part of Ga 4p lies far down, among the s bands, which pull its lower mark down to −9.9 eV, and can pull its centre too, which comes out at −3.78 eV, so neither is given as a value.", "Part of Al 3p lies far down, among the s bands, which pull its lower mark down to −10.0 eV, and can pull its centre too, which comes out at −3.88 eV, so neither is given as a value."]}, "run_times": {"this_property": ["Our DFT code, r²SCAN+rVV10 single point with density of states (6 atoms, 7×7×7 k-mesh, 13×13×13 k-mesh for the density of states): 16 s on 16 vCPUs (AMD EPYC)."]}}